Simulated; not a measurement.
{"property": "local vibrational modes of a defect", "host": "α-Al₂O₃", "formula": "Al2O3", "defect": "C on a site of Al paired with Zr on a site of Al", "symbol": "C_Al–Zr_Al", "charge": "+2", "space_group_of_the_host": "R-3c", "series": ["Local modes of C on a site of Al paired with another defect, in α-Al₂O₃", "Local modes of C_Al–Zr_Al in α-Al₂O₃, by charge", "Local modes of C_Al–Zr_Al(+2) across hosts"], "method": "Every value is calculated by DFT, and not measured, in the plane-wave PAW program VASP 6.6.1, and is in the meta-GGA r²SCAN unless it's under another method's name. The cell has 80 sites, on the lattice of r²SCAN in our DFT code, with one mean-value k-point, a cutoff of 500 eV and the PAW files Al, C_GW_new, O_GW_new and Zr_sv_GW. Its charge has a uniform background, and its forces no correction for that. Each run began with a rough one in PBEsol, from neutral atoms, whose mismatch in charge can set off a BRMIX warning there. The form and spin that it starts from were the lowest at this charge in HSE06, in a search of many sites, shapes and spins in our DFT code, on an earlier build, in which this charge is stable for some Fermi levels. That leaves out states whose carrier spreads into the host's bands. Such a search misses a lower form in about 4% of cases. r²SCAN relaxed that start, and moved the light atom (C#1) by ±0.02 Å along three axes. The other force constants began as the perfect supercell's in r²SCAN, with guessed springs for new bonds. Those that a local mode needs were then calculated, by further moves along it, until at least 95% of it lay along calculated moves. That analysis is by our own code. To compare methods, the screened hybrid HSE06 and the GGAs PBEsol and RPBE were each set to relax the defect in that cell, and to move it there along the highest of those modes, up to three (only the highest of a degenerate set), allowing for a small change in their shape. All keep that one lattice. Each method's own would change its values. There is no dispersion term, spin–orbit coupling, temperature or zero-point expansion of the lattice.", "lab_check": "For modes of heavier atoms, r²SCAN passed a check against 45 measured lines in semiconductors, with none in an oxide. It found no mode for one. Its harmonic values of the rest were 2.0% off on average and 9% at worst, and its changes between defects in one host were 8% off, with the right sign in 269 of the 270 that were over 3%. HSE06 was about 2% off, and PBEsol and RPBE 3 to 4% too low. Over both H and heavier atoms, 45 isotope shifts were 4.6% off. Most of the measured lines were read in abstracts, reviews and tables, and no mode in a gap of the host's bands was among them.", "known_error": "In 95 defects in oxides, nitrides and other crystals with wide gaps, a cell of about twice this size changed local modes by 0.5% on average and 2.6% at most, but for one that relaxed otherwise. A 2×2×2 k-mesh changed those of about 120 defects by 0.2% on average and 3% at most. Harder PAW files at 950 eV changed 115 defects' modes by 0.5% on average and 7% at most. Moving every atom changed three defects' by at most 0.2%. A mode near a band's edge can count as local in one cell and not in another, and one can be missed if it's weakly localised, above all in a gap, or if it lies mostly on a displaced neighbour. Under 1,000 cm⁻¹ HSE06's values, which come from its forces, are now and then rough. ", "definitions": "A local mode here lies outside the perfect crystal's phonon bands (over 1% above their top, or in a gap and 2.5% clear of them), and has at least 30% of its kinetic energy on the light atoms and their neighbours. The defect's other atoms may have modes of their own, which are given apart, and only where they were calculated and lie over 2% above the bands. The point group is that of the atoms within about 3 Å of the defect, to 0.05 Å. Modes that it makes degenerate are given as one, at their mean, since the cell's shape and its k-points can split them, and can lower the point group too. Wavenumbers are harmonic unless they're called anharmonic, and are for each element's commonest isotope. Whether a mode shows in infrared absorption or Raman scattering isn't calculated. A light atom's force constants and own wavenumbers are with every other atom held, along its three principal axes, and aren't lines of a spectrum. Its quartiles are those of the wavenumbers among which its kinetic energy along that axis is shared once all atoms move. Inside the host's bands these are rough, since they rest mostly on the perfect crystal's force constants, and are no sharp lines. A small v is a vacancy.", "structure_in_r²SCAN": {"shape": "One C lies 0.86 Å from a 6-fold site of Al, with 3 O at 1.30 Å. One Zr lies on a 6-fold site of Al, with 6 O at 2.02 to 2.08 Å. Those two atoms are 3.34 Å apart.", "point_group": "C3", "atoms_Å": {"C#1": "0.000 0.000 0.000", "O#2": "-0.638 1.129 0.015", "O#3": "1.298 -0.013 0.015", "O#4": "-0.659 -1.118 0.016", "Zr#5": "0.000 -0.001 -3.344"}, "largest_force_left_eV/Å": 0.002}, "electrons_in_r²SCAN": {"net_spin_μB": 0, "least_gap_within_one_spin_at_the_k_point_eV": 4.74, "energies_of_other_net_spins_above_it_unrelaxed_eV": {"2 μB": 5.08}}, "top_of_the_host's_phonon_bands_in_r²SCAN": "877 cm⁻¹, from the force constants of a perfect cell of 190 sites. Those lack the long-range field of the longest longitudinal optical waves, which may lie higher, or in a gap. Without that field a gap among the optical bands can also close, and a mode in it then isn't listed.", "local_modes": [{"r²SCAN_wavenumber_cm⁻¹": 1403, "degeneracy": 2, "split_in_this_cell_into_cm⁻¹": [1405, 1402], "lies": "60% above the host's phonon bands", "shares_of_its_kinetic_energy": {"C#1": 0.75, "O#2": 0.08, "O#3": 0.07, "O#4": 0.07}, "isotopes_in_r²SCAN": [{"change": "¹³C in place of ¹²C at C#1", "wavenumber_cm⁻¹": 1362, "shift_cm⁻¹": -41.0}], "by_method_cm⁻¹": {"r²SCAN": 1405, "HSE06": 1448, "PBEsol": 1395, "RPBE": 1380}, "methods'_range_as_%_of_their_mean": 4.8}, {"r²SCAN_wavenumber_cm⁻¹": 1048, "degeneracy": 1, "lies": "20% above the host's phonon bands", "motion": "It's mostly a motion of other atoms, with under a tenth of its kinetic energy on C#1.", "shares_of_its_kinetic_energy": {"O#2": 0.33, "O#4": 0.33, "O#3": 0.33}, "moves_for_a_longest_of_1": {"O#2": "-0.51 0.86 0.04", "O#3": "1.00 0.01 0.04", "O#4": "-0.49 -0.87 0.04"}, "changes_of_bonds_with_those_moves": {"C#1–O#2": 0.99, "C#1–O#3": 1.0, "C#1–O#4": 1.01}, "by_method_cm⁻¹": {"r²SCAN": 1048, "HSE06": 1079, "PBEsol": 1034, "RPBE": 1028}, "methods'_range_as_%_of_their_mean": 4.9}], "light_atoms_in_r²SCAN": [{"atom": "C#1", "neighbours_Å": {"O#2": 1.297, "O#3": 1.298, "O#4": 1.298}, "principal_axes": [{"axis": "0.53 -0.85 0.00", "force_constant_eV/Å²": 67.4, "own_wavenumber_cm⁻¹": 1236, "quartiles_cm⁻¹": [870, 1410, 1410]}, {"axis": "-0.85 -0.53 0.00", "force_constant_eV/Å²": 67.1, "own_wavenumber_cm⁻¹": 1233, "quartiles_cm⁻¹": [870, 1400, 1400]}, {"axis": "0.00 0.00 1.00", "force_constant_eV/Å²": 23.9, "own_wavenumber_cm⁻¹": 736, "quartiles_cm⁻¹": [640, 820, 820]}]}], "bonds_by_method_Å": {"mean from C#1 to O#2, O#3 and O#4": {"r²SCAN": 1.298, "HSE06": 1.291, "PBEsol": 1.302, "RPBE": 1.306}}, "host_crystal": {"primitive_cell_Å": ["-4.7596 0.0000 0.0000", "2.3798 -4.1219 0.0000", "-2.3798 1.3740 4.3321"], "supercell_matrices": {"80 sites": [[-2, -2, 0], [-2, 0, 0], [0, 0, -2]]}}, "run_times": ["r²SCAN relaxation, force constants and local modes, in VASP, in the small cell (80 atoms): 2,108 s on 16 vCPUs (Intel Xeon).", "HSE06 relaxation and displacements, in VASP, in the small cell (80 atoms): 2,296 s on 16 vCPUs (AMD EPYC).", "PBEsol relaxation and displacements, in VASP, in the small cell (80 atoms): 279 s on 16 vCPUs (Intel Xeon).", "RPBE relaxation and displacements, in VASP, in the small cell (80 atoms): 387 s on 16 vCPUs (Intel Xeon).", "r²SCAN single point at another spin, in VASP, in the small cell (80 atoms): 305 s on 16 vCPUs (AMD EPYC)."]}